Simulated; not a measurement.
{"formula": "Mg3Ta2O8", "space_group": "C2/c", "property": "effective masses", "method": {"name": "r²SCAN without spin–orbit coupling or phonons, as the bare bands' conductivity masses, averaged over each edge's carriers at 300 K", "program": "The DFT code and BoltzTraP2 26.3.1"}, "notes": ["A carrier's mass is the harmonic mean over directions.", "The distance to the next band is the least at one k-point, among the states within 0.1 eV of the edge.", "Spin–orbit coupling on its heavy atoms can change the masses markedly.", "Coordinates of k are in the reciprocal axes of the conventional cell.", "The remaining notes are on the crystal's structure and ground state.", "In a wide-gap oxide of Ti, V, Nb, Ta, Mo or W, the gap in r²SCAN is typically 0 to 15% below the measured edge of absorption, by our tests."], "caution": "Some of these results are doubtful; see the notes after them.", "structure": {"cell": {"a": 8.895, "b": 8.407, "c": 9.479, "beta": 115.39}, "sites": [["Mg", "4e", 0, 0.2439, 0.25], ["Mg", "8f", 0.1576, 0.4708, 0.9941], ["Ta", "8f", 0.0821, 0.1421, 0.6271], ["O", "8f", 0.0358, 0.1002, 0.105], ["O", "8f", 0.0579, 0.3624, 0.582], ["O", "8f", 0.1488, 0.1423, 0.8548], ["O", "8f", 0.1966, 0.383, 0.3506]], "relaxed_in": "r²SCAN", "starting_structure": "a guess, made by putting other elements into another crystal's structure, and relaxing or resizing it with learned potentials"}, "values": {"electron_mass_mₑ": 8.6, "electron_masses_by_direction_mₑ": {"at 3° from a": 6.7, "along b": 8.0, "at 3° from the normal to the ab plane": 13}, "electron_density_of_states_mass_mₑ": 12, "effective_density_of_conduction_states_at_300_K_per_cm3": 1e+21, "conduction_bottom_at": "near k = (0, 0.48, 0)", "distance_to_the_next_conduction_band_eV": 0.0, "hole_mass_mₑ": 4.7, "hole_masses_by_direction_mₑ": {"at 14° from a": 3.1, "along b": 4.6, "at 14° from the normal to the ab plane": 9.9}, "hole_density_of_states_mass_mₑ": 7.0, "effective_density_of_valence_states_at_300_K_per_cm3": 4.6e+20, "valence_top_at": "near k = (0.03, 0, 0.23)", "distance_to_the_next_valence_band_eV": 0.0}, "ground_state": {"method": "r²SCAN", "program": "dft", "energy_above_hull_meV_per_atom": 57, "magnetic_order": "none"}, "notes_on_the_results": {"notes": ["The remaining notes are on the crystal's structure and ground state.", "Learned potentials relaxed some other structures of this formula and put them higher, and DFT didn't calculate them, so one may still be lower."], "on_the_method": {"known_error": "We have no test on bands as narrow as its electrons' and holes', whose masses depend strongly on the functional, and whose real carriers often hop as small polarons."}}, "run_times": {"this_property": ["r²SCAN single point with band energies, 5 runs (26 atoms, 32 k-points): from 11 s (bands at 54 k-points) to 35 s (bands at 265 k-points) on 16 vCPUs (AMD EPYC), summing to 2.3 min.", "r²SCAN single point with band energies (26 atoms, 32 k-points, bands at 1 k-point): 12 s on 4 vCPUs (AMD EPYC).", "BoltzTraP2, band interpolation and Boltzmann transport (26 atoms, 14 bands, 577 irreducible k-points): 8 s on 4 vCPUs (Intel Xeon).", "Together these used 38 vCPU-minutes."]}}